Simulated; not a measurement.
{"title": "Ordered monolayers of R–SO₃H (R = octadecyl) on bare wurtzite ZnO(10-10)", "method": "Plane-wave PAW DFT in VASP 6.6.1, at 0 K with no vibrations. rev-vdW-DF2 relaxed the structures, and r²SCAN+rVV10, optB88-vdW and BEEF-vdW are single points on those. The three vdW-DFs use VASP's recommended PAW datasets at 500 eV, and r²SCAN+rVV10 harder ones at 600 eV. The single points have real-space projectors, a dipole correction and on a metal a finer mesh of k-points than the relaxations. Smearing is Gaussian, of 0.15 eV on a metal and otherwise 0.03, and energies are extrapolated to none. At each density, rigid molecules with extended chains were packed from random starts, the learned potential PET-MAD-S with D3 relaxed and varied the best of those, and DFT relaxed the lowest few. The free molecule is the lowest of up to four conformers, with its chain extended. A second search on the potential began from the lowest arrangements of the heads and their protons that it had found with ethyl tails.", "known_errors": "This kind of calculation missed our marks against measured monolayers, each of which was compared at its measured density, or else at the one with the lowest energy per molecule. For 33 layers the change of work function was off by 0.5 to 0.6 eV (69 to 87%, by the functional), mostly too negative, which is about as poor as guessing one value. Only 8 of those were measured from a clean face, and there rev-vdW-DF2 was off by 0.4 eV (56%). The tilts of 22 were off by 23° (109%), mostly too large. The thicknesses of 13 were off by 18%, and the densities of 18 by 19%, both mostly too small. The energies are unchecked. A second, harder search of 55 random layers found a packing over 0.1 eV lower for 3 of them, by up to 0.3 eV (16%). It moved their changes of work function, which depend strongly on the packing, by about 0.14 eV (12%) on average, and by up to 1.6 eV. Finer k-points moved 16 layers' energies by at most 0.02 eV (0.3% on average). The layer is a perfect crystal with at most three molecules in its cell, on a flat face. So small a cell can space the heads unevenly, which overstates a layer's crowding. A real layer has disordered chains, domains and pinholes, and may rebuild the face, as thiolates do on Cu, Ag and Au by binding adatoms. The search started from the stated form of the head, with acidic protons free to move, so another form may be lower. No barrier to forming the layer, or to its falling apart, was calculated. The energies leave out the entropy that a gas loses on binding, and any solvent, so they don't by themselves say which density forms. ", "face": {"name": "bare wurtzite ZnO(10-10)", "made": "The slab was cut from the bulk crystal, with 4 bilayers, of which the lowest 2 are held. Its back is bare and relaxed. It keeps the lattice constants of r²SCAN+rVV10, and was relaxed again in each layer's own cell."}, "molecule": {"formula": "C₁₈H₃₈O₃S", "smiles": "OS(=O)(=O)CCCCCCCCCCCCCCCCCC", "R": "octadecyl"}, "equation": "R–SO₃H → RSO₃* + H*", "notation": "* marks what is on the face, and a negative energy is downhill from the clean face and the gas. The H* is on one of the face's anions. A tilt is from the face's normal, and the thickness runs from the clean face's highest atom to each molecule's highest, both other than H, and is averaged over the cell's molecules. The change of work function is that of the vacuum level over the face, against that under the slab. It leaves out band bending.", "layers": [{"molecules_per_nm²": 3.98, "area_per_molecule_Å²": 25.1, "molecules_in_the_cell": 2, "k_points": "2×3", "energy_of_the_equation_per_molecule_eV": {"rev-vdW-DF2": -3.99, "r²SCAN+rVV10": -4.23, "optB88-vdW": -4.77, "BEEF-vdW": -3.6}, "energy_per_area_in_rev-vdW-DF2_eV_per_nm²": -15.9, "change_of_work_function_eV": {"rev-vdW-DF2": -0.12, "r²SCAN+rVV10": -0.03, "optB88-vdW": -0.12, "BEEF-vdW": 0.01}, "tilt_of_each_tail_degrees": [44, 45], "thickness_Å": 19.5, "gauche_bonds_within_the_cell's_tails": 0, "each_molecule's_bonds_to_the_face_Å": ["O–Zn 1.98, O–Zn 2.03", "O–Zn 1.96"], "packings_relaxed_with_the_potential": 479, "DFT's_other_packings_above_it_eV_per_molecule": [0.05, 0.1]}, {"molecules_per_nm²": 2.98, "area_per_molecule_Å²": 33.5, "molecules_in_the_cell": 1, "k_points": "3×3", "energy_of_the_equation_per_molecule_eV": {"rev-vdW-DF2": -4.11, "r²SCAN+rVV10": -4.33, "optB88-vdW": -4.84, "BEEF-vdW": -3.82}, "energy_per_area_in_rev-vdW-DF2_eV_per_nm²": -12.2, "change_of_work_function_eV": {"rev-vdW-DF2": 0.03, "r²SCAN+rVV10": 0.1, "optB88-vdW": 0.03, "BEEF-vdW": 0.13}, "tilt_of_each_tail_degrees": [56], "thickness_Å": 15.9, "gauche_bonds_within_the_cell's_tails": 0, "each_molecule's_bonds_to_the_face_Å": ["O–Zn 1.98, O–Zn 2.04"], "packings_relaxed_with_the_potential": 239, "DFT's_other_packings_above_it_eV_per_molecule": [0.13, 0.15]}, {"molecules_per_nm²": 2.39, "area_per_molecule_Å²": 41.9, "molecules_in_the_cell": 2, "k_points": "1×3", "energy_of_the_equation_per_molecule_eV": {"rev-vdW-DF2": -4.08, "r²SCAN+rVV10": -4.36, "optB88-vdW": -4.82, "BEEF-vdW": -3.77}, "energy_per_area_in_rev-vdW-DF2_eV_per_nm²": -9.7, "change_of_work_function_eV": {"rev-vdW-DF2": -0.25, "r²SCAN+rVV10": -0.19, "optB88-vdW": -0.25, "BEEF-vdW": -0.17}, "tilt_of_each_tail_degrees": [64, 64], "thickness_Å": 12.9, "gauche_bonds_within_the_cell's_tails": 0, "each_molecule's_bonds_to_the_face_Å": ["O–Zn 1.97, O–Zn 2.05", "O–Zn 1.99, O–Zn 2.03"], "packings_relaxed_with_the_potential": 476, "DFT's_other_packings_above_it_eV_per_molecule": [0.13, 0.14]}], "between_the_densities": {"molecules_per_nm²_with_the_lowest_energy_per_molecule": {"rev-vdW-DF2": 2.98, "r²SCAN+rVV10": 2.39, "optB88-vdW": 2.98, "BEEF-vdW": 2.98}, "one_density_is_within_0.05_eV_of_the_lowest_in_every_method": true, "energy_of_each_added_molecule_eV": {"from 2.39 to 2.98 per nm²": {"rev-vdW-DF2": -4.2, "r²SCAN+rVV10": -4.2, "optB88-vdW": -4.9, "BEEF-vdW": -4.0}, "from 2.98 to 3.98 per nm²": {"rev-vdW-DF2": -3.6, "r²SCAN+rVV10": -3.9, "optB88-vdW": -4.6, "BEEF-vdW": -2.9}}, "note": "An added molecule's energy is a small difference between two layers, which magnifies their errors several times."}, "structure_of_one_layer": {"molecules_per_nm²": 3.98, "cell_Å": [[-6.451, 5.196, 0.0], [-3.226, -5.196, 0.0], [0.0, 0.0, 54.0]], "atoms_Å": ["Zn -8.07 0.16 1.34 held", "O -4.84 1.97 1.00 held", "Zn -3.23 2.58 1.82 held", "O -6.46 -0.66 1.96 held", "Zn -6.45 5.18 3.88 held", "O -6.45 1.94 3.77 held", "Zn -4.84 2.56 4.68 held", "O -8.06 -0.67 4.76 held", "Zn -8.05 -0.03 6.65", "O -4.84 1.95 6.61", "Zn -6.46 2.56 7.58", "O -6.44 4.53 7.58", "Zn -6.41 -0.01 9.46", "O -6.45 1.94 9.47", "Zn -4.85 2.51 10.49", "O -8.04 -0.68 10.40", "Zn -4.84 0.16 1.34 held", "O -4.84 -3.22 1.00 held", "Zn -3.23 -2.62 1.82 held", "O -3.23 -0.66 1.96 held", "Zn -6.45 -0.02 3.88 held", "O -3.22 1.94 3.77 held", "Zn -4.84 -2.64 4.68 held", "O -4.84 -0.67 4.76 held", "Zn -4.84 -0.04 6.65", "O -4.85 -3.24 6.60", "Zn -3.23 2.52 7.62", "O -6.45 -0.68 7.62", "Zn -3.13 -0.08 9.51", "O -3.23 1.93 9.56", "Zn -4.80 -2.77 10.49", "O -4.83 -0.73 10.42", "Zn -1.62 0.16 1.34 held", "O -8.07 1.97 1.00 held", "Zn -6.45 2.58 1.82 held", "O -6.46 4.54 1.96 held", "Zn -3.23 -0.02 3.88 held", "O -3.22 -3.26 3.77 held", "Zn -8.06 2.56 4.68 held", "O -1.61 -0.67 4.76 held", "Zn -1.61 -0.03 6.65", "O -8.06 1.95 6.59", "Zn -3.22 -2.63 7.56", "O -3.23 -0.64 7.60", "Zn -6.52 5.15 9.47", "O -3.23 -3.27 9.42", "Zn -1.62 -2.60 10.47", "O -1.58 -0.70 10.44", "O -1.12 2.30 12.41", "S 0.06 1.63 13.06", "O -0.29 0.43 13.79", "O 1.13 1.38 12.02", "C 0.78 2.83 14.15", "C -0.17 3.26 15.27", "C 0.55 4.21 16.24", "C -0.39 4.84 17.26", "C 0.30 5.86 18.16", "C -0.65 6.58 19.11", "C 0.04 7.64 19.97", "C -0.91 8.38 20.90", "C -0.22 9.43 21.77", "C -1.18 10.18 22.69", "C -0.49 11.23 23.57", "C -1.46 11.98 24.49", "C -0.77 13.02 25.36", "C -1.73 13.76 26.30", "C -1.03 14.81 27.17", "C -1.97 15.55 28.12", "C -1.25 16.60 28.97", "C -2.18 17.33 29.94", "H 1.08 3.69 13.52", "H 1.68 2.33 14.53", "H -0.55 2.38 15.81", "H -1.04 3.78 14.83", "H 1.06 5.00 15.66", "H 1.36 3.66 16.76", "H -1.23 5.33 16.72", "H -0.86 4.05 17.88", "H 1.10 5.36 18.73", "H 0.82 6.61 17.52", "H -1.46 7.06 18.52", "H -1.15 5.84 19.76", "H 0.56 8.37 19.31", "H 0.84 7.16 20.57", "H -1.44 7.65 21.55", "H -1.70 8.87 20.29", "H 0.31 10.16 21.12", "H 0.57 8.95 22.38", "H -1.97 10.67 22.08", "H -1.72 9.46 23.33", "H 0.03 11.96 22.92", "H 0.29 10.74 24.17", "H -2.24 12.46 23.88", "H -1.98 11.25 25.14", "H -0.25 13.76 24.72", "H 0.03 12.54 25.96", "H -2.52 14.25 25.70", "H -2.24 13.03 26.95", "H -0.52 15.55 26.51", "H -0.23 14.32 27.75", "H -2.47 14.82 28.78", "H -2.78 16.03 27.54", "H -0.43 16.11 29.53", "H -0.76 17.33 28.30", "H -2.64 16.62 30.66", "H -2.99 17.84 29.41", "H -1.63 18.09 30.53", "O -5.49 2.36 12.34", "S -4.96 1.33 13.32", "O -6.04 0.62 13.98", "O -3.98 0.46 12.62", "C -4.06 2.29 14.53", "C -5.01 3.09 15.41", "C -4.27 4.02 16.37", "C -5.23 4.81 17.26", "C -4.53 5.85 18.14", "C -5.48 6.60 19.07", "C -4.79 7.65 19.94", "C -5.75 8.38 20.88", "C -5.06 9.44 21.75", "C -6.02 10.17 22.69", "C -5.33 11.22 23.56", "C -6.30 11.96 24.49", "C -5.61 13.01 25.37", "C -6.57 13.75 26.30", "C -5.88 14.80 27.17", "C -6.82 15.54 28.12", "C -6.11 16.59 28.97", "C -7.04 17.33 29.93", "H -3.37 2.94 13.95", "H -3.45 1.56 15.10", "H -5.65 2.39 15.98", "H -5.67 3.70 14.77", "H -3.65 4.72 15.79", "H -3.58 3.43 17.01", "H -5.97 5.32 16.61", "H -5.81 4.12 17.90", "H -3.74 5.35 18.74", "H -3.99 6.57 17.49", "H -6.27 7.09 18.46", "H -6.00 5.87 19.72", "H -4.28 8.39 19.28", "H -3.99 7.17 20.53", "H -6.25 7.64 21.53", "H -6.55 8.86 20.29", "H -4.55 10.17 21.10", "H -4.26 8.96 22.34", "H -6.82 10.65 22.09", "H -6.53 9.43 23.34", "H -4.82 11.96 22.91", "H -4.54 10.74 24.16", "H -7.09 12.44 23.89", "H -6.82 11.23 25.14", "H -5.09 13.74 24.72", "H -4.82 12.52 25.97", "H -7.37 14.23 25.71", "H -7.09 13.01 26.95", "H -5.37 15.53 26.52", "H -5.08 14.31 27.76", "H -7.33 14.81 28.78", "H -7.63 16.02 27.53", "H -5.29 16.11 29.54", "H -5.61 17.32 28.30", "H -7.51 16.63 30.64", "H -7.85 17.84 29.38", "H -6.50 18.09 30.51", "H -8.14 -0.24 11.28", "H -4.65 -0.37 11.35"]}, "run_times": ["rev-vdW-DF2 relaxation of a molecule in VASP, with the learned potential PET-MAD-S choosing the steps, 3 runs (60 atoms): 833 to 1,070 s each on 32 vCPUs (AMD EPYC).", "single points of a molecule in VASP, in rev-vdW-DF2, optB88-vdW, BEEF-vdW (60 atoms): 626 s on 32 vCPUs (AMD EPYC).", "single points of a molecule in VASP, in r²SCAN+rVV10 (60 atoms): 760 s on 32 vCPUs (AMD EPYC).", "search over packings with the learned potential PET-MAD-S and D3, 12 runs (72 to 200 atoms): 655 to 2,090 s each on 32 vCPUs (AMD EPYC, Intel Xeon).", "rev-vdW-DF2 relaxation in VASP, with the learned potential PET-MAD-S choosing the steps, 12 runs (80 to 200 atoms): 839 to 3,625 s each on 32 vCPUs (AMD EPYC, Intel Xeon).", "rev-vdW-DF2 relaxation in VASP, with the learned potential PET-MAD-S choosing the steps, 6 runs (32 to 48 atoms): 457 to 904 s each on 16 vCPUs (AMD EPYC).", "single points in VASP, in rev-vdW-DF2, optB88-vdW, BEEF-vdW, 4 runs (80 to 200 atoms): 1,016 to 3,518 s each on 32 vCPUs (AMD EPYC, Intel Xeon).", "single points in VASP, in r²SCAN+rVV10, 6 runs (32 to 200 atoms): 1,094 to 4,159 s each on 32 vCPUs (AMD EPYC, Intel Xeon).", "single points in VASP, in rev-vdW-DF2, with spin, 3 runs (92 to 200 atoms): 487 to 1,640 s each on 32 vCPUs (AMD EPYC, Intel Xeon).", "single points in VASP, in rev-vdW-DF2, optB88-vdW, BEEF-vdW, 2 runs (32 to 48 atoms): 888 to 1,935 s each on 16 vCPUs (AMD EPYC, Intel Xeon).", "search over packings with the learned potential PET-MAD-S and D3, 6 runs (44 to 92 atoms): 170 to 608 s each on 16 vCPUs (AMD EPYC, Intel Xeon)."]}